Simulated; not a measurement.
{"formula": "LaIn2Ge", "space_group": "P4mm", "property": "orbital make-up of the electronic states", "method": {"name": "r²SCAN, with Löwdin's projections of the states", "program": "our DFT code", "known_error": "In our tests on 61 crystals, our DFT code and VASP agreed within 0.05 eV on a centre and 1 point on a share nine times in ten, but another choice of orbitals often changes a share by 10 to 60% of itself, and typically moves a centre by 0.1 eV, or by 0.3 for an early metal's d and 0.7 for a metal's p."}, "notes": ["Our DFT code projects the states on free atoms' orbitals, made orthogonal by Löwdin's method, and our own script averages over energy, so counts and shares are approximate.", "A shell's centre is the mean energy of the middle 80% of its filled states, over all its element's atoms, and its marks are the means around their 10% and 90% points. Its count includes its share of the bonds, so a formally empty shell has one too.", "Energies are from the Fermi level, and states are counted down to −12 eV, or −17 for La 5d, In 5s, In 5p, Ge 4s and Ge 4p. A shell may have gaps between its marks, so its centre is a mean and needn't be a level. Weight in a distant band can pull a mark far out, and the centre too.", "Densities of states are of both spins, and are converged to about 5%, except beside narrow peaks and in dips. Those at the Fermi level are averaged over about 0.1 eV, so beside a steep edge they take in its tail.", "The rest of the states lies in shells that aren't named, such as most elements' outer s, or in no orbital, as between the atoms. Most metals' empty p shells aren't projected on, so their neighbours' counts and shares take in part of that weight.", "The d shell of La is wide enough to take in part of the neighbours' states, so its weight in the filled states and at the Fermi level can be too high.", "The f shell of La is empty in the free atom, so its count is mixed in from other states, and its weight in the filled states and at the Fermi level depends much on the projection.", "These states are calculated without spin–orbit coupling, which would split In 5p."], "caution": "The crystal's structure or ground state is in some doubt; see the notes after the results.", "structure": {"cell": {"a": 4.333, "c": 5.593}, "sites": [["La", "1a", 0, 0, 0], ["In", "2c", 0.5, 0, 0.4766], ["Ge", "1b", 0.5, 0.5, 0.8412]], "relaxed_in": "r²SCAN", "starting_structure": "a guess, made by putting other elements into another crystal's structure, and relaxing or resizing it with learned potentials"}, "values": {"filled_shells": {"La 5d": {"electrons_per_atom": 2.2, "centre_eV": -2.21, "lower_mark_eV": -6.8, "upper_mark_eV": -0.5}, "La 4f": {"electrons_per_atom": 0.2, "centre_eV": -1.45, "lower_mark_eV": -4.5, "upper_mark_eV": -0.2}, "In 5s": {"electrons_per_atom": 1.1, "centre_eV": -5.22, "lower_mark_eV": -8.8, "upper_mark_eV": -1.4}, "In 5p": {"electrons_per_atom": 1.8, "centre_eV": -3.09, "lower_mark_eV": -8.1, "upper_mark_eV": -0.8}, "Ge 4s": {"electrons_per_atom": 1.4, "centre_eV": -8.01, "lower_mark_eV": -9.6, "upper_mark_eV": -4.6}, "Ge 4p": {"electrons_per_atom": 2.7, "centre_eV": -2.26, "lower_mark_eV": -5.6, "upper_mark_eV": -0.9}}, "states_at_the_fermi_level_per_eV_per_atom": 0.31, "mean_states_per_eV_per_atom_in_ranges_from_the_fermi_level": {"−1.5 to 0 eV": 0.56, "−0.3 to 0 eV": 0.27, "0 to 0.3 eV": 0.4, "0 to 1.5 eV": 0.55}, "shares_at_the_fermi_level_percent": {"La 5d": 35, "In 5p": 34, "Ge 4p": 14, "In 5s": 7, "La 4f": 6, "Ge 4s": 1, "the rest": 3}, "states_at_the_fermi_level_per_eV_per_atom_of_its_element": {"La 5d": 0.42, "La 4f": 0.075, "In 5s": 0.045, "In 5p": 0.21, "Ge 4s": 0.01, "Ge 4p": 0.18}}, "ground_state": {"method": "r²SCAN", "program": "our DFT code", "energy_above_hull_meV_per_atom": 8, "magnetic_order": "none"}, "notes_on_the_results": {"notes": ["Within 1.5 eV of the Fermi level the density of states, per eV and atom and averaged over about 0.1 eV, is highest (1.15) at +1.30 eV. Within 1.5 eV of the Fermi level it is lowest (0.18) at +0.65 eV.", "The remaining notes are on the crystal's structure and ground state.", "Learned potentials relaxed some other structures of this formula and put them higher, and DFT didn't calculate them, so one may still be lower."]}, "run_times": {"this_property": ["Our DFT code, r²SCAN single point with density of states (4 atoms, 448 k-points, 2,700-point k-mesh for the density of states): 41 s on 4 vCPUs (AMD EPYC)."]}}